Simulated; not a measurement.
{"reaction": "RhCp + HCl → RhHCpCl", "what": "Oxidative addition in the gas: the metal inserts into the Cl–H bond of HCl.", "abbreviations": {"Cp": "cyclopentadienyl, C5H5"}, "about": "One reaction of two uncharged molecules in the gas. The first is a precursor for atomic layer or chemical vapour deposition, a fragment of one or the product of its earlier exchanges, and the other a co-reactant, etchant, by-product or radical that it may meet. Such reactions run where doses overlap, and are only analogues of those on a surface. The reaction was listed by rule, so the same pair may react faster in another way, and its molecules may never have been made. Each is taken as a monomer, though some, such as BH3 and many of Al's, dimerise. Formulas show which atoms are joined, and no multiple bonds.", "method": {"program": "PySCF 2.15.1, in Gaussian basis sets with density fitting. Elements beyond Kr have scalar-relativistic core potentials, and lighter ones no relativity.", "search": "The learned potential OrbMol-v2 searched each molecule's shapes, conformers and spins. It sought the path from random guesses with the bonds half made, and by drawing the free molecules together, and followed each saddle down on both sides. Isomers of one complex are taken to interconvert freely.", "structures": "The lowest few forms of each molecule and the lowest path's saddles were relaxed in ωB97X-D3(BJ), in def2-TZVP with def2-SVP on C and H. So were that path's intermediates, and the reactants' complex and the deepest one where the potential binds them by over 34 kJ/mol, in one whole spin. That functional also gave the harmonic vibrations (by finite differences), the dipoles, the Mayer bond orders and the Hirshfeld charges, whose free atoms are spherical, spin-restricted Hartree–Fock ones.", "energies": "Single points on those structures in def2-TZVPD, with no counterpoise correction. ωB97M-V is the main method, and each molecule has the spin that is lowest in it. Open shells are unrestricted, and so is a singlet saddle, pair's complex or molecule with a partly filled d shell, where ωB97X-D3(BJ) finds that lower. Those states were tested for stability only in that functional, from which the others start. The d⁰ molecules of Cr, Ru and Os were tested too, unless a doubt says otherwise, but are taken as open shells only where all four functionals prefer that by 8 kJ/mol or more, since exact exchange favours it. Other singlet molecules are restricted and untested. r²SCAN has no exact exchange, and usually puts barriers too low. Spin–orbit coupling is left out, but for the levels of free O, OH and halogen atoms, which are from separate first-order PBE0 runs in our DFT code.", "CCSD(T)": "On restricted Hartree–Fock orbitals with a frozen core, in def2-TZVPP, plus MP2's change on going to def2-QZVPP. It isn't extrapolated to a complete basis. Transition metals' outer s and p shells, and the d shells of Ga to Br and In to I, are correlated in these valence bases with no counterpoise correction, which overbinds their saddles and complexes (by up to 26 kJ/mol, or 39%, in a few tests in MP2).", "thermal_terms": "Ideal gases at 1 bar, of rigid rotors with unscaled harmonic vibrations, each in one conformer. The entropy of modes under about 100 cm⁻¹ is damped by Grimme's formula. All the methods share these terms.", "rates": "Transition-state theory from the free reactants over each saddle, with Eckart's tunnelling. That is in series with their meeting, as hard spheres 5 Å across, and with the products' parting, by detailed balance with such a meeting (or for a single product, with its falling apart at kT/h). They're forward rates, in the limit of high pressure, with any complex in a steady state. An error of 10 kJ/mol changes one eightfold at 300 °C. The shared entropies' error can be tenfold too, and isn't in the spread."}, "known_errors": ["Against measurements on small molecules, ωB97M-V missed three of our five marks. Its reaction enthalpies are off by 7 kJ/mol on average (8%) in 27 cases with no transition metal, which passed, and by 20 (24%) in 14 with one, which missed. Its 16 rates of abstraction are off threefold on average, which passed. Its 12 other rates are off twentyfold, and their changes between like cases by 106%, which missed. The worst are its only two of transition metals: Ti(NMe2)4 with NH3 is ten million times too slow, for no known reason, and Fe(CO)4 with H2, which changes spin, 20,000 times too fast. Its 20 activation energies are off by 7 kJ/mol (42%), which missed. In that order CCSD(T), which lacks that Ti case, is off by 6%, 16%, elevenfold, eightfold and 21%. Four more cases have no calculated rate. Nearly all the rates are of silanes and germanes, and none is of Mo, W, Ru, Rh or Ir, nor of an exchange between centres, a silylation, an addition to an oxo or a transfer of O.", "In 47 random cases with a rate, most of them small, a separate search from other random starts gave one over ten times higher in 1 (2%), by 300,000 times, and over ten times lower in 2.", "DFT refines only the potential's lowest saddle for a stage, unless that fails. "], "molecules": {"RhCp": {"spin": "triplet", "other_spins_over_it_kJ_mol": {"singlet, as one determinant that mixes spins (⟨S²⟩ is 1.01 in ωB97M-V), so the pure spin's gap can be twice this": {"ωB97M-V": 27.8, "PW6B95-D3(BJ)": 25.3, "PBE0-D3(BJ)": 26.3, "r²SCAN-D4": 24.7}}, "charges_e": ["Rh +0.23"], "dipole_D": 1.63, "symmetry_number": 5}, "HCl": {"spin": "singlet", "reacting_bonds": ["Cl–H 1.28 Å, order 0.99"], "charges_e": ["Cl -0.13"], "dipole_D": 1.26, "symmetry_number": 1}, "RhHCpCl": {"spin": "singlet", "reacting_bonds": ["Rh–Cl 2.25 Å, order 0.88", "Rh–H 1.55 Å, order 0.91"], "charges_e": ["Rh +0.31"], "dipole_D": 6.14, "symmetry_number": 1}}, "the_parted_bond_in_the_product": "Cl–H 2.66 Å, order 0.03", "reaction_enthalpy_at_298_K_kJ_mol": {"ωB97M-V": -170.3, "PW6B95-D3(BJ)": -178.6, "PBE0-D3(BJ)": -185.6, "r²SCAN-D4": -229.4, "CCSD(T)": -207.0, "range": "59.1 kJ/mol, 30% of their mean size", "signs": "agree"}, "of_which_zero_point_kJ_mol": 10.3, "reaction_entropy_at_298_K_J_mol_K": -135.7, "ωB97M-V_reaction_free_energy_at_1_bar_kJ_mol": {"100 °C": -119.2, "200 °C": -105.0, "300 °C": -90.7, "400 °C": -76.4}, "paths": [{"whole_spin": "singlet", "tries": 80, "path": "The lowest found. A lower one may exist.", "stages": [{"no_barrier": "On the potential the free reactants can fall together into the product with no barrier. ωB97X-D3(BJ) single points at 22 places on that approach, from +49 to -186 kJ/mol over those molecules in their lowest spins, show none over 4 kJ/mol, though one between two of them wouldn't show, and that functional and basis tend to bind more than ωB97M-V does."}]}, {"whole_spin": "triplet", "tries": 288, "path": "The lowest found. A lower one may exist.", "stages": [{"no_barrier": "On the potential the free reactants can fall together into an intermediate with both the old and the new bonds with no barrier. ωB97X-D3(BJ) single points at 23 places on that approach, from +2 to -61 kJ/mol over those molecules in their lowest spins, show none over 4 kJ/mol, though one between two of them wouldn't show, and that functional and basis tend to bind more than ωB97M-V does."}, {"no_saddle_in_DFT": "The potential has one between an intermediate with both the old and the new bonds and the product. DFT converged no saddle from it.", "electronic_energy_of_the_potentials_saddle_over_the_free_reactants_kJ_mol": {"ωB97M-V": -53.5, "PW6B95-D3(BJ)": -63.2, "PBE0-D3(BJ)": -72.3, "r²SCAN-D4": -99.1, "range": "45.6 kJ/mol, 63% of their mean size", "signs": "agree"}}], "lowest_complexes_found": [{"what": "the reactants' complex", "enthalpy_over_the_free_reactants_at_298_K_kJ_mol": {"ωB97M-V": -45.0, "PW6B95-D3(BJ)": -45.2, "PBE0-D3(BJ)": -50.9, "r²SCAN-D4": -64.1, "range": "19.1 kJ/mol, 37% of their mean size", "signs": "agree"}, "entropy_at_298_K_J_mol_K": -103.9, "parting": ["Cl–H 1.28 Å, order 0.95"], "forming": ["Rh–Cl 2.47 Å, order 0.36", "Rh–H 2.96 Å, order 0.00"], "charge_on_the_first_reactants_atoms_e": -0.16, "spin_on_them": 1.94}]}], "rates": {"whole_spin": "singlet", "no_saddle": "The methods enter only by the reaction's free energy, so their agreement says nothing of the rate's error.", "°C": [100, 200, 300, 400], "log10_rate_constant_cm3_per_molecule_and_s": {"hard spheres": [-9.4, -9.3, -9.3, -9.3]}, "ωB97M-V_log10_chance_per_collision": [0.0, 0.0, 0.0, 0.0], "ωB97M-V_limited_at_300_°C_by": "the reactants' meeting, so this is only a ceiling, and the need to line up can make the real rate far lower"}, "doubts": ["A single product has to lose its energy in collisions, so at a reactor's low pressure the rate can be far lower, or the product may fall apart in another way.", "Some of these results are doubtful; see the notes after them."], "notes_on_the_results": {"doubts": ["A stage of the triplet path has no saddle in DFT, and its rate takes that stage to be no bottleneck.", "The rate is the singlet path's, which the reactants in their lowest spins can reach only by a change of spin. That crossing wasn't calculated, and can make it far slower."]}, "run_times": ["search over shapes, conformers and spins, with the learned potential OrbMol-v2, 3 runs (2 to 13 atoms): 10 to 56 s each on 4 vCPUs (AMD EPYC, Intel Xeon).", "ωB97X-D3(BJ) relaxations and vibrations, and single points in four functionals, in PySCF, 2 runs (11 to 13 atoms): 617 to 974 s each on 8 vCPUs (AMD EPYC).", "ωB97X-D3(BJ) relaxations and vibrations, and single points in four functionals, in PySCF (2 atoms): 8 s on 4 vCPUs (AMD EPYC).", "search for a reaction's path, with the learned potential OrbMol-v2, 3 runs (13 atoms): 191 to 413 s each on 16 vCPUs (AMD EPYC).", "ωB97X-D3(BJ) single points along a path, in PySCF, 2 runs (13 atoms): 374 to 601 s each on 8 vCPUs (AMD EPYC).", "ωB97X-D3(BJ) saddle search and vibrations, and single points in four functionals, in PySCF (13 atoms): 5,742 s on 8 vCPUs (AMD EPYC).", "ωB97X-D3(BJ) relaxation of a complex, its vibrations, and single points in four functionals, in PySCF, 2 runs (13 atoms): 954 to 1,187 s each on 8 vCPUs (AMD EPYC).", "CCSD(T) in a triple-zeta basis, and MP2 in that and a quadruple-zeta one, in PySCF, 2 runs (11 to 13 atoms): 1,564 to 3,381 s each on 16 vCPUs (AMD EPYC).", "CCSD(T) in a triple-zeta basis, and MP2 in that and a quadruple-zeta one, in PySCF (2 atoms): 4 s on 4 vCPUs (AMD EPYC)."]}